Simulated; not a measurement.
{"property": "how strain changes a point defect's energies", "host": "diamond", "formula": "C", "defect": "Sn on a site of C paired with a vacancy of C", "symbol": "Sn_C–v_C", "method": "Plane-wave PAW DFT, in a supercell of 256 sites with one k-point away from Γ, Gaussian smearing of 0.01 eV and no symmetry, at 0 K and without vibrations, dispersion or spin–orbit coupling. Each charge starts from its own lowest site, structure and spin, which a search of many sites, rebonded shapes and random moves had found in r²SCAN and HSE06, without strain and with an older build. HSE06 relaxed the atoms to 0.005 eV/Å without strain, and to 0.01 at each strain of the series. DD-r²SCAN and r²SCAN each moved the atoms again, without strain. Each method has its own lattice and elastic constants, and its cutoff's middle is 390 eV in HSE06, 450 eV in DD-r²SCAN and 450 eV in r²SCAN. DD-r²SCAN is a dielectric-dependent global hybrid on r²SCAN, whose 17.3% of exact exchange is the inverse of r²SCAN's optical permittivity. G₀W₀ gives only the slope of the host's gap, on r²SCAN's orbitals and lattice and among 6×6×6 k-points. Each relaxed cell was searched for lower electronic states, with an open shell's net spin held. A strained one starts from the unstrained structure and magnetic order, so another form may come lower under strain. Dipoles come from the stress less the perfect supercell's, averaged over the defect's own symmetry. Charged formation energies have Kumagai and Oba's correction, with r²SCAN's static permittivity and its slope in the strain. Their dipoles take the band edge's own slope, in place of the program's estimated offset.", "known_error": "Against measurements, and as a share of their mean size, HSE06 missed the volumes of 12 dopants in Si, Ge, GaAs and diamond by 20% on average, the pressure shifts of 16 levels in Si, Ge, GaAs and InP by 19%, and the traceless dipoles of 6 defects in Si and diamond by 26%, with every clear sign right. Most of those levels' shifts are largely the band's own. No other host was checked, and so no oxide or nitride.", "definitions": "Strain and stress are positive in tension. The conventional cell's a lies along x and its b in the plane of x and y, and tensors are listed as xx, yy, zz, yz, xz and xy. The elastic dipole is minus the formation energy's slope in the strain, with the atoms' chemical potentials fixed. The relaxation volume is that energy's slope in the pressure, where 1 Å³ is 6.24 meV/GPa. It's the crystal's change of volume at a fixed number of sites. An atom's listed neighbours are only its nearest, and may leave out bonds that are over about a tenth longer. So these volumes and the series leave out the new site that a vacancy's atom may take elsewhere, which its formation volume and enthalpy would include. A charged defect's values depend on where its electrons go, and have the Fermi level tied to the valence band's top unless they name the conduction band. Where a strain splits either edge, dipoles and slopes take its mean, while the series takes the highest valence state and the lowest conduction one. Under biaxial strain the crystal is a film on the named plane with a free face, and under uniaxial stress a bar along the named direction with free sides, both by linear elasticity. Slopes are for the printed orientation under each equivalent plane or direction. The series takes at each sign the one that lowers the energy most, as if the defect could turn. Each charge is oriented and turned by itself, so the difference of two charges' printed slopes needn't be a level's.", "notes": ["By the search it can also take the charge +1 and +2, at which it wasn't strained."], "host_crystal": {"space_group": "Fd-3m", "a_b_c_Å": {"HSE06": [3.545, 3.545, 3.545], "DD-r²SCAN": [3.546, 3.546, 3.546], "r²SCAN": [3.56, 3.56, 3.56]}, "volume_per_atom_Å3": {"HSE06": 5.57, "DD-r²SCAN": 5.57, "r²SCAN": 5.64}, "bulk_modulus_GPa": {"HSE06": 471, "DD-r²SCAN": 471, "r²SCAN": 451}, "elastic_constants_in_HSE06_GPa": {"C11": 1138, "C12": 137, "C44": 609}, "band_gap_eV": {"HSE06": 5.33, "DD-r²SCAN": 5.62, "r²SCAN": 4.36}, "gap_under_pressure_meV_per_GPa": {"HSE06": 5.3, "DD-r²SCAN": 5.4, "r²SCAN": 5.1, "G₀W₀": 6.2}, "dipole_to_add_per_unit_charge_for_the_conduction_band_in_HSE06_eV": [2.5, 2.5, 2.5, 0.0, 0.0, 0.0]}, "states": [{"charge": 0, "net_spin_μB": 2, "structure_in_HSE06": {"point_group_within_0.04_Å": "-3m", "in_words": "One Sn lies between the sites, with 6 C at 2.08 Å. A site of C, which in the perfect crystal has 4 neighbours at a mean 1.53 Å, is empty, with 3 C at 1.71 Å from its middle. A second has the same distances. The largest moments, in μB, are 0.19 on C, 0.19 on C, 0.19 on C and 0.19 on C.", "nearest_atoms_Å": ["Sn 0.00 0.00 0.00", "C 1.41 -1.41 -0.58", "C 1.41 0.58 1.41", "C -1.41 -0.58 -1.41", "C -0.58 -1.41 1.41", "C 0.58 1.41 -1.41", "C -1.41 1.41 0.58"]}, "Bader_charges_and_volumes_in_HSE06": "Sn +1.78 e and 9.8 Å³", "elastic_dipole_eV": {"HSE06": [30.2, 30.2, 30.2, 14.0, -14.0, 14.0], "DD-r²SCAN": [30.4, 30.4, 30.4, 14.2, -14.2, 14.2], "r²SCAN": [29.6, 29.6, 29.6, 13.9, -13.9, 13.9]}, "relaxation_volume_Å3": {"HSE06": 10.3, "DD-r²SCAN": 10.3, "r²SCAN": 10.5}, "slopes_of_the_formation_energy": {"meV_per_%_of_biaxial_strain": {"(0 0 1), (0 1 0), (1 0 0)": {"HSE06": -531, "DD-r²SCAN": -541, "r²SCAN": -529}}, "meV_per_%_of_strain_under_uniaxial_stress": {"[1 1 0], [1 0 -1], [0 1 1]": {"HSE06": -404, "DD-r²SCAN": -411, "r²SCAN": -401}, "[1 -1 0], [1 0 1], [0 1 -1]": {"HSE06": -121, "DD-r²SCAN": -124, "r²SCAN": -121}}}}, {"charge": -1, "net_spin_μB": 1, "structure_in_HSE06": {"point_group_within_0.04_Å": "2/m", "in_words": "One Sn lies between the sites, with 6 C at 2.08 to 2.09 Å. A site of C, which in the perfect crystal has 4 neighbours at a mean 1.53 Å, is empty, with 3 C at 1.71 to 1.72 Å from its middle. A second has the same distances. The largest moments, in μB, are 0.20 on C and 0.20 on C.", "nearest_atoms_Å": ["Sn 0.00 0.00 0.00", "C 1.40 -0.58 -1.42", "C -1.40 0.58 1.42", "C -0.58 1.42 -1.42", "C -1.40 -1.42 -0.58", "C 0.58 -1.42 1.42", "C 1.40 1.42 0.58"]}, "Bader_charges_and_volumes_in_HSE06": "Sn +1.88 e and 9.5 Å³", "elastic_dipole_eV": {"HSE06": [29.2, 32.6, 32.6, 17.0, 13.6, -13.6], "DD-r²SCAN": [29.3, 32.9, 32.9, 17.2, 13.9, -13.9], "r²SCAN": [28.6, 32.0, 32.0, 16.8, 13.5, -13.5]}, "relaxation_volume_Å3": {"HSE06": 10.7, "DD-r²SCAN": 10.8, "r²SCAN": 11.0}, "relaxation_volume_with_the_Fermi_level_at_the_conduction_band_Å3": {"HSE06": 9.9, "DD-r²SCAN": 9.9, "r²SCAN": 10.1}, "slopes_of_the_formation_energy": {"meV_per_%_of_biaxial_strain": {"(0 0 1), (0 1 0)": {"HSE06": -540, "DD-r²SCAN": -549, "r²SCAN": -537}, "(1 0 0)": {"HSE06": -582, "DD-r²SCAN": -593, "r²SCAN": -578}}, "meV_per_%_of_strain_under_uniaxial_stress": {"[1 1 0], [1 0 -1]": {"HSE06": -130, "DD-r²SCAN": -132, "r²SCAN": -128}, "[1 -1 0], [1 0 1]": {"HSE06": -405, "DD-r²SCAN": -412, "r²SCAN": -402}, "[0 1 1]": {"HSE06": -460, "DD-r²SCAN": -468, "r²SCAN": -456}, "[0 1 -1]": {"HSE06": -116, "DD-r²SCAN": -119, "r²SCAN": -115}}}}, {"charge": -2, "net_spin_μB": 0, "structure_in_HSE06": {"point_group_within_0.04_Å": "-3m", "in_words": "One Sn lies between the sites, with 6 C at 2.08 Å. A site of C, which in the perfect crystal has 4 neighbours at a mean 1.53 Å, is empty, with 3 C at 1.71 Å from its middle. A second has the same distances.", "nearest_atoms_Å": ["Sn 0.00 0.00 0.00", "C 1.41 -1.41 -0.59", "C 1.41 0.59 1.41", "C -1.41 -0.59 -1.41", "C -0.59 -1.41 1.41", "C 0.59 1.41 -1.41", "C -1.41 1.41 0.59"]}, "Bader_charges_and_volumes_in_HSE06": "Sn +1.97 e and 9.2 Å³", "elastic_dipole_eV": {"HSE06": [33.3, 33.3, 33.3, 15.6, -15.6, 15.6], "DD-r²SCAN": [33.5, 33.5, 33.5, 15.9, -15.9, 15.9], "r²SCAN": [32.5, 32.5, 32.5, 15.5, -15.5, 15.5]}, "relaxation_volume_Å3": {"HSE06": 11.3, "DD-r²SCAN": 11.4, "r²SCAN": 11.6}, "relaxation_volume_with_the_Fermi_level_at_the_conduction_band_Å3": {"HSE06": 9.6, "DD-r²SCAN": 9.7, "r²SCAN": 9.9}, "slopes_of_the_formation_energy": {"meV_per_%_of_biaxial_strain": {"(0 0 1), (0 1 0), (1 0 0)": {"HSE06": -586, "DD-r²SCAN": -596, "r²SCAN": -581}}, "meV_per_%_of_strain_under_uniaxial_stress": {"[1 1 0], [1 0 -1], [0 1 1]": {"HSE06": -448, "DD-r²SCAN": -455, "r²SCAN": -444}, "[1 -1 0], [1 0 1], [0 1 -1]": {"HSE06": -132, "DD-r²SCAN": -135, "r²SCAN": -130}}}}], "levels": [{"transition": "(0/-1)", "above_the_valence_band_eV": {"HSE06": 2.3, "DD-r²SCAN": 2.43, "r²SCAN": 1.88}, "growth_of_its_distance_from_the_valence_band_meV_per_GPa": {"HSE06": 3, "DD-r²SCAN": 3, "r²SCAN": 3}, "growth_of_its_distance_from_the_conduction_band_meV_per_GPa": {"HSE06": 3, "DD-r²SCAN": 3, "r²SCAN": 2}}, {"transition": "(-1/-2)", "above_the_valence_band_eV": {"HSE06": 3.13, "DD-r²SCAN": 3.23, "r²SCAN": 2.71}, "growth_of_its_distance_from_the_valence_band_meV_per_GPa": {"HSE06": 4, "DD-r²SCAN": 4, "r²SCAN": 4}, "growth_of_its_distance_from_the_conduction_band_meV_per_GPa": {"HSE06": 1, "DD-r²SCAN": 2, "r²SCAN": 1}}], "agreement_of_the_methods": "Each of the defect's volumes and slopes has 3 methods. Of the 17 that aren't close to zero, they agree on every sign, and their range is a median 3% of the largest size. They agree on the order of the charges' volumes.", "series_in_HSE06": {"hydrostatic_pressure": {"volume_change_%": [-1.5, 0.0, 1.5], "pressure_GPa": [7.27, 0.0, -6.85], "band_gap_eV": [5.365, 5.327, 5.29], "charge_0": {"change_in_formation_energy_meV": [457, 0, -449], "mean_distance_from_Sn_to_its_6_nearest_C_Å": [2.072, 2.083, 2.093], "mean_distance_from_an_empty_site_of_C_to_its_neighbours_less_any_that_has_left_its_site_Å": [1.704, 1.714, 1.723]}, "charge_-1": {"change_in_formation_energy_meV": [477, 0, -469], "mean_distance_from_Sn_to_its_6_nearest_C_Å": [2.07, 2.08, 2.091], "mean_distance_from_an_empty_site_of_C_to_its_neighbours_less_any_that_has_left_its_site_Å": [1.703, 1.712, 1.721]}, "charge_-2": {"change_in_formation_energy_meV": [504, 0, -497], "mean_distance_from_Sn_to_its_6_nearest_C_Å": [2.07, 2.08, 2.09], "mean_distance_from_an_empty_site_of_C_to_its_neighbours_less_any_that_has_left_its_site_Å": [1.704, 1.713, 1.722]}, "(0/-1)_above_the_valence_band_eV": [2.323, 2.303, 2.283], "(-1/-2)_above_the_valence_band_eV": [3.156, 3.128, 3.1]}, "biaxial_strain_on_(0 0 1)_unless_another_is_named": {"strain_%": [-2.0, -1.0, 0.0, 1.0, 2.0], "stress_GPa": [-26.75, -12.89, 0.0, 11.97, 23.08], "volume_change_per_unit_strain": 1.76, "band_gap_eV": [5.068, 5.2, 5.327, 4.951, 4.59], "rise_of_the_valence_top_beyond_its_mean_slope_meV": [146, 69, 0, 130, 254], "what_spin–orbit_coupling_would_add_to_that_rise_meV": [0, 0, 0, -5, -5], "charge_0": {"change_in_formation_energy_meV": [1048, 528, 0, -534, -1074], "mean_distance_from_Sn_to_its_6_nearest_C_Å": [2.058, 2.07, 2.083, 2.095, 2.108], "mean_distance_from_an_empty_site_of_C_to_its_neighbours_less_any_that_has_left_its_site_Å": [1.692, 1.703, 1.714, 1.725, 1.736]}, "charge_-1": {"plane": ["(0 0 1)", "(0 0 1)", null, "(1 0 0)", "(1 0 0)"], "change_in_formation_energy_meV": [888, 452, 0, -712, -1418], "mean_distance_from_Sn_to_its_6_nearest_C_Å": [2.056, 2.068, 2.08, 2.093, 2.106], "mean_distance_from_an_empty_site_of_C_to_its_neighbours_less_any_that_has_left_its_site_Å": [1.691, 1.701, 1.712, 1.723, 1.734]}, "charge_-2": {"change_in_formation_energy_meV": [880, 447, 0, -847, -1684], "mean_distance_from_Sn_to_its_6_nearest_C_Å": [2.057, 2.069, 2.08, 2.092, 2.104], "mean_distance_from_an_empty_site_of_C_to_its_neighbours_less_any_that_has_left_its_site_Å": [1.693, 1.703, 1.713, 1.724, 1.734]}, "(0/-1)_above_the_valence_band_eV": [2.143, 2.228, 2.303, 2.126, 1.959], "(-1/-2)_above_the_valence_band_eV": [3.119, 3.123, 3.128, 2.993, 2.861]}, "uniaxial_stress_along_[1 1 0]_unless_another_is_named": {"strain_%": [-1.0, 0.0, 1.0], "stress_GPa": [-12.67, 0.0, 11.93], "volume_change_per_unit_strain": 0.87, "band_gap_eV": [5.246, 5.327, 5.129], "rise_of_the_valence_top_beyond_its_mean_slope_meV": [52, 0, 63], "what_spin–orbit_coupling_would_add_to_that_rise_meV": [-4, 0, -4], "charge_0": {"direction": ["[1 -1 0]", null, "[1 1 0]"], "change_in_formation_energy_meV": [120, 0, -407], "mean_distance_from_Sn_to_its_6_nearest_C_Å": [2.076, 2.083, 2.089], "mean_distance_from_an_empty_site_of_C_to_its_neighbours_less_any_that_has_left_its_site_Å": [1.711, 1.714, 1.722]}, "charge_-1": {"direction": ["[0 1 -1]", null, "[0 1 1]"], "change_in_formation_energy_meV": [62, 0, -521], "mean_distance_from_Sn_to_its_6_nearest_C_Å": [2.074, 2.08, 2.086], "mean_distance_from_an_empty_site_of_C_to_its_neighbours_less_any_that_has_left_its_site_Å": [1.71, 1.712, 1.72]}, "charge_-2": {"direction": ["[1 -1 0]", null, "[1 1 0]"], "change_in_formation_energy_meV": [26, 0, -574], "mean_distance_from_Sn_to_its_6_nearest_C_Å": [2.074, 2.08, 2.086], "mean_distance_from_an_empty_site_of_C_to_its_neighbours_less_any_that_has_left_its_site_Å": [1.711, 1.713, 1.721]}, "(0/-1)_above_the_valence_band_eV": [2.245, 2.303, 2.189], "(-1/-2)_above_the_valence_band_eV": [3.092, 3.128, 3.075]}}, "run_times": ["HSE06 relaxation and search for lower states of the perfect supercell, in the DFT code (256 atoms): 571 s on 8 vCPUs (AMD EPYC).", "HSE06 relaxation and search for lower states, in the DFT code, 3 runs (255 atoms): 23 to 66 s each on one H100.", "HSE06 relaxations and searches for lower states under strain of the perfect supercell, in the DFT code, 5 runs (256 atoms): 35 to 60 s each on one H200.", "HSE06 relaxations and searches for lower states under strain of the perfect supercell, in the DFT code, 2 runs (256 atoms): 37 to 60 s each on one H100.", "HSE06 relaxations and searches for lower states under strain, in the DFT code, 3 runs (255 atoms): 116 to 158 s each on one H100.", "DD-r²SCAN relaxation and search for lower states of the perfect supercell, in the DFT code (256 atoms): 37 s on one H200.", "DD-r²SCAN relaxation and search for lower states, in the DFT code, 3 runs (255 atoms): 39 to 44 s each on one H100.", "r²SCAN relaxation and search for lower states of the perfect supercell, in the DFT code (256 atoms): 114 s on 8 vCPUs (AMD EPYC).", "r²SCAN relaxation and search for lower states, in the DFT code, 3 runs (255 atoms): 321 to 886 s each on 8 vCPUs (Intel Xeon)."]}